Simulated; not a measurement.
{"series": "On the (111) face of a bixbyite oxide, a metal atom takes 3 Cl and then 1 PEt₃", "what_changes": "the compound", "about": "These values are gathered from the members' own records, and the series may have further members that aren't given here. A pair of members is compared in the methods that have both. The methods disagree on it if two put it in opposite orders, each by more than any stated margin, and it's otherwise too close to tell if one is within that margin. Signs are counted likewise. A percentage is null where the mean size is within the margin. Agreement between methods doesn't show that they're right.", "quantities": [{"quantity": "the energy to take up the last ligand, in eV", "methods_and_checks": ["A model of a step in thermal atomic layer etching. Materials and reagents are varied systematically, so this pair needn't be a known or workable etch. Each value is the energy of its equation's right side less the left, so a large positive one is a very unfavourable step. What isn't in square brackets is a gas. Each gas is the one written molecule, though some would condense or form dimers, as those of Al and Ga do strongly. Plane-wave PAW DFT, with no zero-point terms. Learned potentials proposed the structures, r²SCAN+rVV10 converged them, and any other method is a single point on those. RPBE has no dispersion term, so can put a state that dispersion binds, as it does a large adsorbed molecule, far too high. This sort of step hasn't been checked against measurements on surfaces. With two or more ligands on the atom, one search alone can miss a far lower form. "], "members": [{"member": "In₂O₃", "note": "[In with 3 Cl, 3 H] + PEt₃ → [In with 3 Cl and 1 PEt₃, 3 H]. With 3 Cl, 3 of the surface's own O have changed site. That state's energy includes this, on which the methods can differ much. With 3 Cl, a ligand is mainly bonded to a neighbouring In atom. With 3 Cl and 1 PEt₃, 1 Cl lies under the surface, and no way there was calculated. So that state's energy isn't that of binding on top. With 3 Cl and 1 PEt₃, 2 of the surface's own O have changed site. That state's energy includes this, on which the methods can differ much. PEt₃ is triethylphosphine. By a learned potential, the surface with 3 Cl and 1 PEt₃ on its In atom and 3 H on its O atoms is metastable by about 1.3 eV.", "r²SCAN+rVV10": -1.41, "HSE06-D3(BJ)": -1.59, "rev-vdW-DF2": -1.37, "RPBE": -0.49, "ωB97M-V": -1.51}, {"member": "Y₂O₃", "note": "[Y with 3 Cl, 3 H] + PEt₃ → [Y with 3 Cl and 1 PEt₃, 3 H]. With 3 Cl, 3 of the surface's own O have changed site. That state's energy includes this, on which the methods can differ much. With 3 Cl and 1 PEt₃, 1 Cl lies under the surface, and no way there was calculated. So that state's energy isn't that of binding on top. With 3 Cl and 1 PEt₃, 2 of the surface's own O have changed site. That state's energy includes this, on which the methods can differ much. PEt₃ is triethylphosphine. By a learned potential, the surface with 3 Cl and 1 PEt₃ on its Y atom and 3 H on its O atoms is metastable by about 0.9 eV.", "r²SCAN+rVV10": -0.49, "HSE06-D3(BJ)": -0.67, "rev-vdW-DF2": -0.49, "RPBE": 0.18, "ωB97M-V": -0.66}], "agreement": {"margin": 0.03, "all methods but RPBE": {"on_each_member's_sign": {"agree": 2, "disagree": 0}, "on_each_pair's_order": {"agree": 1, "disagree": 0}}, "all methods": {"on_each_member's_sign": {"agree": 1, "disagree": 1}, "on_each_pair's_order": {"agree": 1, "disagree": 0}}, "HSE06-D3(BJ) against r²SCAN+rVV10": {"on_each_member's_sign": {"agree": 2, "disagree": 0}, "on_each_pair's_order": {"agree": 1, "disagree": 0}, "mean_difference": -0.18, "mean_absolute_difference_as_percent_of_the_mean_size": 18.9, "mean_absolute_difference_in_changes_between_members_as_percent_of_their_mean_size": 0.0}, "rev-vdW-DF2 against r²SCAN+rVV10": {"on_each_member's_sign": {"agree": 2, "disagree": 0}, "on_each_pair's_order": {"agree": 1, "disagree": 0}, "mean_difference": 0.02, "mean_absolute_difference_as_percent_of_the_mean_size": 2.1, "mean_absolute_difference_in_changes_between_members_as_percent_of_their_mean_size": 4.3}, "ωB97M-V against r²SCAN+rVV10": {"on_each_member's_sign": {"agree": 2, "disagree": 0}, "on_each_pair's_order": {"agree": 1, "disagree": 0}, "mean_difference": -0.135, "mean_absolute_difference_as_percent_of_the_mean_size": 14.2, "mean_absolute_difference_in_changes_between_members_as_percent_of_their_mean_size": 7.6}, "RPBE against r²SCAN+rVV10": {"on_each_member's_sign": {"agree": 1, "disagree": 1}, "on_each_pair's_order": {"agree": 1, "disagree": 0}, "mean_difference": 0.795, "mean_absolute_difference_as_percent_of_the_mean_size": 83.7, "mean_absolute_difference_in_changes_between_members_as_percent_of_their_mean_size": 27.2}}}, {"quantity": "the energy for the atom to leave with its ligands, in eV", "methods_and_checks": ["A model of a step in thermal atomic layer etching. Materials and reagents are varied systematically, so this pair needn't be a known or workable etch. Each value is the energy of its equation's right side less the left, so a large positive one is a very unfavourable step. What isn't in square brackets is a gas. Each gas is the one written molecule, though some would condense or form dimers, as those of Al and Ga do strongly. Plane-wave PAW DFT, with no zero-point terms. Learned potentials proposed the structures, r²SCAN+rVV10 converged them, and any other method is a single point on those. RPBE has no dispersion term, so can put a state that dispersion binds, as it does a large adsorbed molecule, far too high. This sort of step hasn't been checked against measurements on surfaces. With two or more ligands on the atom, one search alone can miss a far lower form. "], "members": [{"member": "In₂O₃", "note": "[In with 3 Cl and 1 PEt₃, 3 H] → [vacancy, 3 H] + InCl₃(PEt₃). With 3 Cl and 1 PEt₃, 1 Cl lies under the surface, and no way there was calculated. So that state's energy isn't that of binding on top. With 3 Cl and 1 PEt₃, 2 of the surface's own O have changed site. That state's energy includes this, on which the methods can differ much. By a learned potential, the surface with 3 Cl and 1 PEt₃ on its In atom and 3 H on its O atoms is metastable by about 1.3 eV.", "r²SCAN+rVV10": 3.6, "HSE06-D3(BJ)": 3.56, "rev-vdW-DF2": 2.86, "RPBE": 0.48, "ωB97M-V": 3.78}, {"member": "Y₂O₃", "note": "[Y with 3 Cl and 1 PEt₃, 3 H] → [vacancy, 3 H] + YCl₃(PEt₃). With 3 Cl and 1 PEt₃, 1 Cl lies under the surface, and no way there was calculated. So that state's energy isn't that of binding on top. With 3 Cl and 1 PEt₃, 2 of the surface's own O have changed site. That state's energy includes this, on which the methods can differ much. By a learned potential, the surface with 3 Cl and 1 PEt₃ on its Y atom and 3 H on its O atoms is metastable by about 0.9 eV.", "r²SCAN+rVV10": 6.71, "HSE06-D3(BJ)": 6.95, "rev-vdW-DF2": 6.04, "RPBE": 3.59, "ωB97M-V": 7.19}], "agreement": {"margin": 0.03, "all methods but RPBE": {"on_each_member's_sign": {"agree": 2, "disagree": 0}, "on_each_pair's_order": {"agree": 1, "disagree": 0}}, "all methods": {"on_each_member's_sign": {"agree": 2, "disagree": 0}, "on_each_pair's_order": {"agree": 1, "disagree": 0}}, "HSE06-D3(BJ) against r²SCAN+rVV10": {"on_each_member's_sign": {"agree": 2, "disagree": 0}, "on_each_pair's_order": {"agree": 1, "disagree": 0}, "mean_difference": 0.1, "mean_absolute_difference_as_percent_of_the_mean_size": 2.7, "mean_absolute_difference_in_changes_between_members_as_percent_of_their_mean_size": 9.0}, "rev-vdW-DF2 against r²SCAN+rVV10": {"on_each_member's_sign": {"agree": 2, "disagree": 0}, "on_each_pair's_order": {"agree": 1, "disagree": 0}, "mean_difference": -0.705, "mean_absolute_difference_as_percent_of_the_mean_size": 13.7, "mean_absolute_difference_in_changes_between_members_as_percent_of_their_mean_size": 2.3}, "ωB97M-V against r²SCAN+rVV10": {"on_each_member's_sign": {"agree": 2, "disagree": 0}, "on_each_pair's_order": {"agree": 1, "disagree": 0}, "mean_difference": 0.33, "mean_absolute_difference_as_percent_of_the_mean_size": 6.4, "mean_absolute_difference_in_changes_between_members_as_percent_of_their_mean_size": 9.6}, "RPBE against r²SCAN+rVV10": {"on_each_member's_sign": {"agree": 2, "disagree": 0}, "on_each_pair's_order": {"agree": 1, "disagree": 0}, "mean_difference": -3.12, "mean_absolute_difference_as_percent_of_the_mean_size": 60.5, "mean_absolute_difference_in_changes_between_members_as_percent_of_their_mean_size": 0.0}}}, {"quantity": "the energy of the whole removal from this site, in eV", "methods_and_checks": ["A model of a step in thermal atomic layer etching. Materials and reagents are varied systematically, so this pair needn't be a known or workable etch. Each value is the energy of its equation's right side less the left, so a large positive one is a very unfavourable step. What isn't in square brackets is a gas. Each gas is the one written molecule, though some would condense or form dimers, as those of Al and Ga do strongly. Plane-wave PAW DFT, with no zero-point terms. Learned potentials proposed the structures, r²SCAN+rVV10 converged them, and any other method is a single point on those. RPBE has no dispersion term, so can put a state that dispersion binds, as it does a large adsorbed molecule, far too high. This sort of step hasn't been checked against measurements on surfaces. With two or more ligands on the atom, one search alone can miss a far lower form. "], "members": [{"member": "In₂O₃", "note": "[surface] + 3 HCl + PEt₃ → [vacancy, 3 H] + InCl₃(PEt₃).", "r²SCAN+rVV10": -3.06, "HSE06-D3(BJ)": -3.22, "rev-vdW-DF2": -2.82, "RPBE": -2.68, "ωB97M-V": -3.0}, {"member": "Y₂O₃", "note": "[surface] + 3 HCl + PEt₃ → [vacancy, 3 H] + YCl₃(PEt₃).", "r²SCAN+rVV10": -1.81, "HSE06-D3(BJ)": -1.85, "rev-vdW-DF2": -1.6, "RPBE": -1.81, "ωB97M-V": -1.63}], "agreement": {"margin": 0.03, "all methods but RPBE": {"on_each_member's_sign": {"agree": 2, "disagree": 0}, "on_each_pair's_order": {"agree": 1, "disagree": 0}}, "all methods": {"on_each_member's_sign": {"agree": 2, "disagree": 0}, "on_each_pair's_order": {"agree": 1, "disagree": 0}}, "HSE06-D3(BJ) against r²SCAN+rVV10": {"on_each_member's_sign": {"agree": 2, "disagree": 0}, "on_each_pair's_order": {"agree": 1, "disagree": 0}, "mean_difference": -0.1, "mean_absolute_difference_as_percent_of_the_mean_size": 4.1, "mean_absolute_difference_in_changes_between_members_as_percent_of_their_mean_size": 9.6}, "rev-vdW-DF2 against r²SCAN+rVV10": {"on_each_member's_sign": {"agree": 2, "disagree": 0}, "on_each_pair's_order": {"agree": 1, "disagree": 0}, "mean_difference": 0.225, "mean_absolute_difference_as_percent_of_the_mean_size": 9.2, "mean_absolute_difference_in_changes_between_members_as_percent_of_their_mean_size": 2.4}, "ωB97M-V against r²SCAN+rVV10": {"on_each_member's_sign": {"agree": 2, "disagree": 0}, "on_each_pair's_order": {"agree": 1, "disagree": 0}, "mean_difference": 0.12, "mean_absolute_difference_as_percent_of_the_mean_size": 4.9, "mean_absolute_difference_in_changes_between_members_as_percent_of_their_mean_size": 9.6}, "RPBE against r²SCAN+rVV10": {"on_each_member's_sign": {"agree": 2, "disagree": 0}, "on_each_pair's_order": {"agree": 1, "disagree": 0}, "mean_difference": 0.19, "mean_absolute_difference_as_percent_of_the_mean_size": 7.8, "mean_absolute_difference_in_changes_between_members_as_percent_of_their_mean_size": 30.4}}}, {"quantity": "the energy of the whole removal from the bulk crystal, in eV", "methods_and_checks": ["A model of a step in thermal atomic layer etching. Materials and reagents are varied systematically, so this pair needn't be a known or workable etch. Each value is the energy of its equation's right side less the left, so a large positive one is a very unfavourable step. What isn't in square brackets is a gas. Each gas is the one written molecule, though some would condense or form dimers, as those of Al and Ga do strongly. Plane-wave PAW DFT, with no zero-point terms. Learned potentials proposed the structures, r²SCAN+rVV10 converged them, and any other method is a single point on those. RPBE has no dispersion term, so can put a state that dispersion binds, as it does a large adsorbed molecule, far too high. This sort of step hasn't been checked against measurements on surfaces. With two or more ligands on the atom, one search alone can miss a far lower form. "], "members": [{"member": "In₂O₃", "note": "[In's share of the crystal] + 3 HCl + PEt₃ → InCl₃(PEt₃) + 1.5 H₂O.", "r²SCAN+rVV10": -1.82, "HSE06-D3(BJ)": -2.07, "rev-vdW-DF2": -1.9, "RPBE": -2.37, "ωB97M-V": -1.82}, {"member": "Y₂O₃", "note": "[Y's share of the crystal] + 3 HCl + PEt₃ → YCl₃(PEt₃) + 1.5 H₂O.", "r²SCAN+rVV10": -0.4, "HSE06-D3(BJ)": -0.45, "rev-vdW-DF2": -0.35, "RPBE": -0.93, "ωB97M-V": -0.25}], "agreement": {"margin": 0.03, "all methods but RPBE": {"on_each_member's_sign": {"agree": 2, "disagree": 0}, "on_each_pair's_order": {"agree": 1, "disagree": 0}}, "all methods": {"on_each_member's_sign": {"agree": 2, "disagree": 0}, "on_each_pair's_order": {"agree": 1, "disagree": 0}}, "HSE06-D3(BJ) against r²SCAN+rVV10": {"on_each_member's_sign": {"agree": 2, "disagree": 0}, "on_each_pair's_order": {"agree": 1, "disagree": 0}, "mean_difference": -0.15, "mean_absolute_difference_as_percent_of_the_mean_size": 13.5, "mean_absolute_difference_in_changes_between_members_as_percent_of_their_mean_size": 14.1}, "rev-vdW-DF2 against r²SCAN+rVV10": {"on_each_member's_sign": {"agree": 2, "disagree": 0}, "on_each_pair's_order": {"agree": 1, "disagree": 0}, "mean_difference": -0.015, "mean_absolute_difference_as_percent_of_the_mean_size": 5.9, "mean_absolute_difference_in_changes_between_members_as_percent_of_their_mean_size": 9.2}, "ωB97M-V against r²SCAN+rVV10": {"on_each_member's_sign": {"agree": 2, "disagree": 0}, "on_each_pair's_order": {"agree": 1, "disagree": 0}, "mean_difference": 0.075, "mean_absolute_difference_as_percent_of_the_mean_size": 6.8, "mean_absolute_difference_in_changes_between_members_as_percent_of_their_mean_size": 10.6}, "RPBE against r²SCAN+rVV10": {"on_each_member's_sign": {"agree": 2, "disagree": 0}, "on_each_pair's_order": {"agree": 1, "disagree": 0}, "mean_difference": -0.54, "mean_absolute_difference_as_percent_of_the_mean_size": 48.6, "mean_absolute_difference_in_changes_between_members_as_percent_of_their_mean_size": 1.4}}}]}